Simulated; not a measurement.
{"material": "P-3m1 Nd₂O₂Se(0001) on P3₁21 BaZnO₂(10-10)", "family": "junctions of semiconductors and insulators", "design": {"substrate": "BaZnO2", "film": "Nd2O2Se", "fit": 1}, "method": "One abrupt interface between two stoichiometric slabs in vacuum, at 0 K, with the film strained to the substrate. Indices are on the axes of each space group's standard setting. Each crystal was relaxed beforehand in r²SCAN+rVV10 in VASP. The learned potential PET-MAD ranked its faces and endings, and with D3 chose the arrangement, and but for magnetic metals and some other magnets set the film's thinning and inner displacements and each slab's far face, which DFT holds as they are. r²SCAN+rVV10 in our DFT code (PAW, 480 eV, dipole correction) relaxed up to 6 Å on each side of the interface, and the same atoms of each slab alone, for up to three pairs of endings. The values are those of the pair with the highest work of separation less the cost of its two cuts, which is the potential's less what the bare slabs gain in DFT. Band edges are those of the unstrained bulk crystals in HSE06, plus any spin–orbit shift from r²SCAN in VASP, lined up by the atoms' potentials in each slab's middle, and followed to the interface along any field there.", "check_against_measurements": {"summary": "The valence offsets were compared with published measurements on 103 pairs, whatever face was measured, and the conduction offsets on 40, many of them derived from measured gaps. They were 0.91 and 0.93 eV off (root mean square). Half of the valence offsets were within 0.38 eV, but 19 missed by over 1 eV, and the worst by 3.9 eV. Sorted afterwards, those with a face that is said to be made neutral by a partly filled plane, or with a warning of a field, did no better than predicting no change, and those with a gap of over 6 eV were about 1.2 eV off. The work and the dipole are unchecked. About a fifth of the library was added after this comparison: most of its magnets, ordered alloys and semimetals, every crystal of over 24 atoms, and those with Pr, Nd or a noble gas.", "properties": {"valence offset": {"bar": "missed, with a mean error in a change of 0.92 eV, against a bar of 0.35 and 1.76 for predicting no change", "least_change_taken_as_resolved": "0.95 eV"}, "conduction offset": {"bar": "missed, with a mean error in a change of 0.70 eV, against a bar of 0.35 and 1.42 for predicting no change", "least_change_taken_as_resolved": "0.95 eV"}}}, "warnings": ["The 4f electrons of Nd are held in the core, as for a trivalent atom, by pslibrary's PAW files with an added f projector that was set by agreement with VASP.", "In real Nd₂O₂Se, 4f levels can lie inside this gap, which may then be narrower, and neither code has them.", "Nothing tests how far the two crystals would react in time, or whether this interface could be grown. Other faces, endings or oxygen contents can give very different values."], "substrate": {"formula": "BaZnO2", "space_group": "P3_121", "lattice_lengths_A": [5.863, 5.863, 6.701], "face": "(10-10)", "cells_in_the_ending": 1, "outer_planes_before_relaxing": "ZnO, ZnO at 0.8 Å, BaO at 1.3 Å, O at 2.3 Å", "on_the_relaxed_bare_face": "each element's outermost atom lies at a depth of 0.0 Å for O, 0.3 Å for Zn and 1.1 Å for Ba", "hse06_gap_eV": 3.98, "r2scan_rvv10_gap_without_spin_orbit_coupling_eV": 2.82, "spin_orbit_coupling_included": true, "bare_ionisation_energy_eV": 6.23, "bare_electron_affinity_eV": 2.25}, "film": {"formula": "Nd2O2Se", "space_group": "P-3m1", "lattice_lengths_A": [3.991, 3.991, 7.023], "face": "(0001)", "cells_in_the_ending": 1, "outer_planes_before_relaxing": "O, Nd at 0.6 Å, Se at 2.6 Å", "on_the_relaxed_bare_face": "each element's outermost atom lies at a depth of 0.0 Å for O, 0.6 Å for Nd and 2.7 Å for Se", "note": "The lattice lengths are the unstrained crystal's, and the bare levels the strained film's.", "hse06_gap_eV": 2.98, "r2scan_rvv10_gap_without_spin_orbit_coupling_eV": 2.46, "spin_orbit_coupling_included": true, "bare_ionisation_energy_eV": 4.96, "bare_electron_affinity_eV": 1.97}, "fit": "6 cells of Nd₂O₂Se(0001) on 2 of BaZnO₂(10-10), with [1-100] along [0001], in 78.6 Å² and 186 atoms; the film is strained by −2.1% and −3.0% in the plane and +2.5% along its normal", "values": {"valence_offset_eV": 1.33, "conduction_offset_eV": 0.33, "work_of_separation_J_per_m2": 1.19, "shortest_distance_across_A": 1.93, "interface_dipole_eV": 0.06, "alignment": "staggered (type II), with the lower conduction edge in BaZnO₂ and the higher valence edge in Nd₂O₂Se"}, "standard_errors": {}, "definitions": {"valence_offset_eV": "The film's valence edge less the substrate's.", "conduction_offset_eV": "The film's conduction edge less the substrate's.", "work_of_separation_J_per_m2": "The energy to part the interface into two relaxed slabs, with the film still strained.", "shortest_distance_across_A": "The shortest distance between an atom of the substrate and one of the film.", "interface_dipole_eV": "How far joining raises the film's levels against the substrate's, from where a common vacuum level puts them."}, "search": ["the learned potential PET-MAD, with D3's dispersion, relaxed 48 placings of 3 pairs of endings, and has a work of separation of 1.15 J/m² for this one", "BaZnO₂ ends, before relaxing and in one cell of its face, in ZnO, ZnO at 0.8 Å, BaO at 1.3 Å, O at 2.3 Å", "Nd₂O₂Se ends, before relaxing and in one cell of its face, in O, Nd at 0.6 Å, Se at 2.6 Å", "the potential has no spin, and was given La in place of Nd"], "other_endings": ["in the same DFT with BaZnO₂ ending in O, BaZn at 0.6 Å, O at 1.3 Å, BaO at 2.3 Å, which ranks 0.23 J/m² behind: valence offset +0.90 eV, conduction offset −0.10 eV, dipole +0.49 eV and work of separation 0.99 J/m², with a bare ionisation energy of 5.36 eV for BaZnO₂ and O–Zn nearest across (its joined cell's furthest atom, of O, moved 0.61 Å)", "in the same DFT with BaZnO₂ ending in BaO, O at 1.1 Å, BaZn at 1.8 Å, O at 2.4 Å, which ranks 0.52 J/m² behind: valence offset +1.44 eV, conduction offset +0.45 eV, dipole +2.27 eV and work of separation 0.67 J/m², with a bare ionisation energy of 4.13 eV for BaZnO₂ and Nd–O nearest across (its joined cell's furthest atom, of Ba, moved 0.93 Å)"], "bonding": "shortest distance across 1.93 Å (O–Zn, the film's atom first); contacts within 1.17 times their covalent radii and 0.7 Å of both atoms' shortest: O–Zn 3.8 per nm² at 1.93–2.10 Å, Nd–O 7.6 per nm² at 2.37–2.88 Å, O–Ba 2.5 per nm² at 2.74–2.83 Å, Nd–Zn 2.5 per nm² at 3.15–3.44 Å", "structure": {"cell_A": [[0.0, 6.701, 0.0], [-11.726, 0.0, 0.0], [0.0, 0.0, 56.0]], "symbols": "Ba O O Ba Zn O O Ba Zn O O Zn Ba O O Ba Zn O O Ba Zn O O Zn Ba O O Ba Zn O O Ba Zn O O Zn Ba O O Ba Zn O O Ba Zn O O Zn Ba O O Ba Zn O O Ba Zn O O Zn Ba O O Ba Zn O O Ba Zn O O Zn Ba O O Ba Zn O O Ba Zn O O Zn Ba O O Ba Zn O O Ba Zn O O Zn O Nd Se Nd O O Nd Se Nd O O Nd Se Nd O O Nd Se Nd O O Nd Se Nd O O Nd Se Nd O O Nd Se Nd O O Nd Se Nd O O Nd Se Nd O O Nd Se Nd O O Nd Se Nd O O Nd Se Nd O O Nd Se Nd O O Nd Se Nd O O Nd Se Nd O O Nd Se Nd O O Nd Se Nd O O Nd Se Nd O", "substrate_atoms": 96, "positions_from_the_learned_potential_A": [[-4.89, 6.28, 7.31], [-1.33, 0.01, 7.8], [-3.76, 4.28, 8.3], [-2.12, 2.22, 8.94], [-2.38, 5.58, 8.9], [-3.83, 0.32, 9.52], [-1.62, 4.76, 10.48], [-4.83, 4.46, 10.7], [-4.68, 1.11, 11.04], [-0.52, 1.98, 11.06], [-3.42, 2.49, 11.83], [-1.71, 3.36, 11.9], [-1.92, 0.01, 12.26], [-4.55, 6.44, 12.51], [-0.82, 4.19, 13.38], [-4.96, 2.23, 14.01], [-5.36, 5.58, 14.01], [-0.82, 0.28, 14.64], [-4.54, 4.75, 15.52], [-1.92, 4.47, 15.77], [-1.72, 1.12, 16.12], [-3.44, 1.96, 16.16], [-0.51, 2.51, 16.94], [-4.65, 3.35, 16.98], [-4.85, 0.0, 17.33], [-1.6, 6.42, 17.57], [-3.75, 4.19, 18.46], [-2.03, 2.23, 19.09], [-2.43, 5.58, 19.09], [-3.75, 0.28, 19.72], [-1.6, 4.75, 20.6], [-4.85, 4.47, 20.84], [-4.65, 1.12, 21.19], [-0.51, 1.96, 21.23], [-3.42, 2.48, 22.04], [-1.71, 3.36, 22.09], [-1.88, 0.04, 22.37], [-4.58, 6.44, 22.73], [-0.83, 4.21, 23.59], [-5.0, 2.01, 24.17], [-5.4, 5.5, 24.18], [-0.81, 0.35, 24.83], [-4.58, 4.62, 25.69], [-2.08, 4.77, 25.88], [-1.17, 1.39, 26.36], [-2.98, 2.1, 26.5], [-0.36, 3.02, 27.22], [-4.55, 3.1, 26.85], [-10.75, 6.28, 7.31], [-7.2, 0.01, 7.8], [-9.62, 4.28, 8.3], [-7.98, 2.22, 8.94], [-8.24, 5.58, 8.9], [-9.69, 0.32, 9.52], [-7.49, 4.76, 10.48], [-10.69, 4.46, 10.7], [-10.54, 1.11, 11.04], [-6.38, 1.98, 11.06], [-9.29, 2.49, 11.83], [-7.57, 3.36, 11.9], [-7.78, 0.01, 12.26], [-10.41, 6.44, 12.51], [-6.68, 4.19, 13.38], [-10.82, 2.23, 14.01], [-11.22, 5.58, 14.01], [-6.68, 0.28, 14.64], [-10.4, 4.75, 15.52], [-7.78, 4.47, 15.77], [-7.58, 1.12, 16.12], [-9.3, 1.96, 16.16], [-6.37, 2.51, 16.94], [-10.51, 3.35, 16.98], [-10.71, 0.0, 17.33], [-7.47, 6.42, 17.57], [-9.61, 4.19, 18.46], [-7.89, 2.23, 19.09], [-8.29, 5.58, 19.09], [-9.61, 0.28, 19.72], [-7.47, 4.75, 20.6], [-10.71, 4.47, 20.84], [-10.51, 1.12, 21.19], [-6.37, 1.96, 21.23], [-9.27, 2.5, 21.98], [-7.55, 3.34, 22.06], [-7.86, 6.64, 22.44], [-10.49, 6.46, 22.59], [-6.6, 4.06, 23.55], [-10.68, 2.28, 24.11], [-11.25, 5.68, 24.15], [-6.92, 0.12, 24.86], [-9.91, 4.84, 25.17], [-7.5, 4.48, 26.04], [-7.75, 1.09, 26.31], [-9.36, 2.2, 26.44], [-6.24, 2.27, 26.78], [-10.51, 3.99, 26.68], [-8.34, 5.21, 48.69], [-10.3, 4.1, 48.06], [-8.34, 2.99, 45.93], [-8.34, 5.22, 43.79], [-10.29, 4.11, 43.15], [-8.34, 5.21, 41.37], [-10.29, 4.1, 40.73], [-8.34, 2.99, 38.66], [-8.34, 5.22, 36.59], [-10.29, 4.11, 35.95], [-8.34, 5.21, 34.18], [-10.3, 4.1, 33.45], [-8.4, 2.88, 31.33], [-8.29, 5.25, 29.57], [-10.08, 4.24, 28.56], [-0.52, 5.21, 48.69], [-2.48, 4.1, 48.06], [-0.52, 2.99, 45.93], [-0.52, 5.22, 43.79], [-2.48, 4.11, 43.15], [-0.52, 5.21, 41.37], [-2.48, 4.1, 40.73], [-0.52, 2.99, 38.66], [-0.52, 5.22, 36.59], [-2.48, 4.11, 35.95], [-0.52, 5.21, 34.18], [-2.48, 4.1, 33.45], [-0.49, 2.89, 31.26], [-0.53, 5.08, 29.28], [-2.65, 4.28, 28.54], [-10.3, 1.86, 48.69], [-0.53, 0.75, 48.06], [-10.29, 6.34, 45.93], [-10.29, 1.87, 43.79], [-0.52, 0.76, 43.15], [-10.29, 1.86, 41.37], [-0.52, 0.75, 40.73], [-10.29, 6.34, 38.66], [-10.29, 1.87, 36.59], [-0.52, 0.76, 35.95], [-10.29, 1.86, 34.18], [-0.53, 0.76, 33.49], [-10.37, 6.42, 31.31], [-10.3, 1.75, 28.57], [-0.67, 0.4, 28.12], [-4.43, 5.21, 48.69], [-6.39, 4.1, 48.06], [-4.43, 2.99, 45.93], [-4.43, 5.22, 43.79], [-6.39, 4.11, 43.15], [-4.43, 5.21, 41.37], [-6.39, 4.1, 40.73], [-4.43, 2.99, 38.66], [-4.43, 5.22, 36.59], [-6.39, 4.11, 35.95], [-4.43, 5.21, 34.18], [-6.39, 4.09, 33.47], [-4.42, 2.99, 31.36], [-4.47, 5.36, 29.42], [-6.38, 4.29, 28.67], [-2.48, 1.86, 48.69], [-4.43, 0.75, 48.06], [-2.48, 6.34, 45.93], [-2.48, 1.87, 43.79], [-4.43, 0.76, 43.15], [-2.48, 1.86, 41.37], [-4.43, 0.75, 40.73], [-2.48, 6.34, 38.66], [-2.48, 1.87, 36.59], [-4.43, 0.76, 35.95], [-2.48, 1.86, 34.18], [-4.42, 0.76, 33.49], [-2.41, 6.39, 31.36], [-2.47, 1.93, 28.99], [-4.43, 0.84, 28.78], [-6.39, 1.86, 48.69], [-8.34, 0.75, 48.06], [-6.39, 6.34, 45.93], [-6.39, 1.87, 43.79], [-8.34, 0.76, 43.15], [-6.39, 1.86, 41.37], [-8.34, 0.75, 40.73], [-6.39, 6.34, 38.66], [-6.39, 1.87, 36.59], [-8.34, 0.76, 35.95], [-6.39, 1.86, 34.18], [-8.35, 0.75, 33.5], [-6.38, 6.43, 31.48], [-6.4, 1.93, 29.15], [-8.19, 0.49, 28.27]], "relaxed_positions_A": [[-4.89, 6.28, 7.31], [-1.33, 0.01, 7.8], [-3.76, 4.28, 8.3], [-2.12, 2.22, 8.94], [-2.38, 5.58, 8.9], [-3.83, 0.32, 9.52], [-1.62, 4.76, 10.48], [-4.83, 4.46, 10.7], [-4.68, 1.11, 11.04], [-0.52, 1.98, 11.06], [-3.42, 2.49, 11.83], [-1.71, 3.36, 11.9], [-1.92, 0.01, 12.26], [-4.55, 6.44, 12.51], [-0.82, 4.19, 13.38], [-4.96, 2.23, 14.01], [-5.36, 5.58, 14.01], [-0.82, 0.28, 14.64], [-4.54, 4.75, 15.52], [-1.92, 4.47, 15.77], [-1.72, 1.12, 16.12], [-3.44, 1.96, 16.16], [-0.51, 2.51, 16.94], [-4.65, 3.35, 16.98], [-4.85, 0.0, 17.33], [-1.6, 6.42, 17.57], [-3.75, 4.19, 18.46], [-2.03, 2.23, 19.09], [-2.43, 5.58, 19.09], [-3.75, 0.28, 19.72], [-1.6, 4.75, 20.6], [-4.85, 4.47, 20.84], [-4.65, 1.12, 21.19], [-0.51, 1.96, 21.23], [-3.43, 2.49, 22.03], [-1.71, 3.36, 22.09], [-1.89, 0.03, 22.41], [-4.57, 6.44, 22.72], [-0.82, 4.22, 23.57], [-5.03, 2.05, 24.15], [-5.38, 5.52, 24.18], [-0.77, 0.35, 24.86], [-4.56, 4.52, 25.61], [-2.07, 4.71, 25.87], [-1.08, 1.36, 26.43], [-2.91, 2.09, 26.53], [-0.36, 3.06, 27.33], [-4.52, 3.03, 26.86], [-10.75, 6.28, 7.31], [-7.2, 0.01, 7.8], [-9.62, 4.28, 8.3], [-7.98, 2.22, 8.94], [-8.24, 5.58, 8.9], [-9.69, 0.32, 9.52], [-7.49, 4.76, 10.48], [-10.69, 4.46, 10.7], [-10.54, 1.11, 11.04], [-6.38, 1.98, 11.06], [-9.29, 2.49, 11.83], [-7.57, 3.36, 11.9], [-7.78, 0.01, 12.26], [-10.41, 6.44, 12.51], [-6.68, 4.19, 13.38], [-10.82, 2.23, 14.01], [-11.22, 5.58, 14.01], [-6.68, 0.28, 14.64], [-10.4, 4.75, 15.52], [-7.78, 4.47, 15.77], [-7.58, 1.12, 16.12], [-9.3, 1.96, 16.16], [-6.37, 2.51, 16.94], [-10.51, 3.35, 16.98], [-10.71, 0.0, 17.33], [-7.47, 6.42, 17.57], [-9.61, 4.19, 18.46], [-7.89, 2.23, 19.09], [-8.29, 5.58, 19.09], [-9.61, 0.28, 19.72], [-7.47, 4.75, 20.6], [-10.71, 4.47, 20.84], [-10.51, 1.12, 21.19], [-6.37, 1.96, 21.23], [-9.27, 2.5, 21.96], [-7.56, 3.34, 22.05], [-7.85, 6.64, 22.45], [-10.47, 6.45, 22.59], [-6.62, 4.09, 23.53], [-10.69, 2.28, 24.11], [-11.23, 5.68, 24.17], [-6.91, 0.12, 24.88], [-9.92, 4.77, 25.16], [-7.48, 4.47, 26.04], [-7.76, 1.09, 26.34], [-9.41, 2.16, 26.46], [-6.24, 2.27, 26.78], [-10.48, 3.94, 26.7], [-8.32, 5.23, 48.45], [-10.28, 4.12, 47.82], [-8.32, 3.01, 45.69], [-8.32, 5.25, 43.55], [-10.27, 4.14, 42.91], [-8.32, 5.24, 41.14], [-10.27, 4.13, 40.5], [-8.32, 3.01, 38.42], [-8.32, 5.25, 36.35], [-10.27, 4.14, 35.71], [-8.32, 5.24, 33.94], [-10.28, 4.13, 33.28], [-8.38, 2.91, 31.22], [-8.26, 5.29, 29.53], [-10.04, 4.25, 28.56], [-0.5, 5.23, 48.45], [-2.46, 4.12, 47.82], [-0.5, 3.01, 45.69], [-0.5, 5.25, 43.55], [-2.46, 4.14, 42.91], [-0.5, 5.24, 41.14], [-2.46, 4.13, 40.5], [-0.5, 3.01, 38.42], [-0.5, 5.25, 36.35], [-2.46, 4.14, 35.71], [-0.5, 5.24, 33.94], [-2.46, 4.13, 33.28], [-0.47, 2.91, 31.16], [-0.52, 5.06, 29.21], [-2.66, 4.29, 28.51], [-10.28, 1.88, 48.45], [-0.5, 0.77, 47.82], [-10.27, 6.36, 45.69], [-10.27, 1.89, 43.55], [-0.5, 0.78, 42.91], [-10.27, 1.89, 41.14], [-0.5, 0.78, 40.5], [-10.27, 6.36, 38.42], [-10.27, 1.89, 36.35], [-0.5, 0.78, 35.71], [-10.27, 1.89, 33.94], [-0.51, 0.78, 33.31], [-10.35, 6.43, 31.2], [-10.29, 1.79, 28.66], [-0.6, 0.45, 28.2], [-4.41, 5.23, 48.45], [-6.37, 4.12, 47.82], [-4.41, 3.01, 45.69], [-4.41, 5.25, 43.55], [-6.37, 4.14, 42.91], [-4.41, 5.24, 41.14], [-6.37, 4.13, 40.5], [-4.41, 3.01, 38.42], [-4.41, 5.25, 36.35], [-6.37, 4.14, 35.71], [-4.41, 5.24, 33.94], [-6.36, 4.12, 33.3], [-4.39, 3.02, 31.24], [-4.45, 5.39, 29.36], [-6.37, 4.32, 28.64], [-2.46, 1.88, 48.45], [-4.41, 0.77, 47.82], [-2.46, 6.36, 45.69], [-2.46, 1.89, 43.55], [-4.41, 0.78, 42.91], [-2.46, 1.89, 41.14], [-4.41, 0.78, 40.5], [-2.46, 6.36, 38.42], [-2.46, 1.89, 36.35], [-4.41, 0.78, 35.71], [-2.46, 1.89, 33.94], [-4.4, 0.79, 33.32], [-2.39, 6.4, 31.24], [-2.45, 1.95, 28.98], [-4.42, 0.85, 28.71], [-6.37, 1.88, 48.45], [-8.32, 0.77, 47.82], [-6.36, 6.36, 45.69], [-6.37, 1.89, 43.55], [-8.32, 0.78, 42.91], [-6.36, 1.89, 41.14], [-8.32, 0.78, 40.5], [-6.37, 6.36, 38.42], [-6.37, 1.89, 36.35], [-8.32, 0.78, 35.71], [-6.36, 1.89, 33.94], [-8.33, 0.78, 33.33], [-6.36, 6.45, 31.36], [-6.37, 1.96, 29.12], [-8.18, 0.56, 28.33]], "largest_force_eV_per_A": 0.013}, "notes_on_the_results": {"warnings": ["In the slab of Nd₂O₂Se, the elements' potentials have shifted from the bulk's by amounts that differ by 0.29 eV, and their mean places its edges."]}, "run_times": ["structure search with the learned potential PET-MAD and D3 (186 atoms): 523 s on 16 vCPUs (AMD EPYC).", "r²SCAN+rVV10 potentials and edges of a bulk crystal in our DFT code, 2 runs (5 to 12 atoms): 5 to 10 s each on 16 vCPUs (AMD EPYC, Intel Xeon).", "HSE06 band edges of a bulk crystal in our DFT code (12 atoms): 13 s on 16 vCPUs (AMD EPYC).", "HSE06 band edges of a bulk crystal in our DFT code (5 atoms): 28 s on 16 vCPUs (AMD EPYC).", "r²SCAN+rVV10 relaxation of a slab in our DFT code, 7 runs (90 to 186 atoms): 125 to 2,091 s each on 16 vCPUs (AMD EPYC, Intel Xeon).", "r²SCAN+rVV10 single point of a slab in our DFT code, 7 runs (90 to 186 atoms): 47 to 331 s each on 16 vCPUs (AMD EPYC, Intel Xeon)."]}